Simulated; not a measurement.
{"material": "Immm Rb₂PtS₂(011) on R-3m Sr₂NBr(0001)", "family": "junctions of semiconductors and insulators", "design": {"substrate": "Sr2NBr", "film": "Rb2PtS2", "fit": 1}, "method": "One abrupt interface between two stoichiometric slabs in vacuum, at 0 K, with the film strained to the substrate. Indices are on the axes of each space group's standard setting. Each crystal was relaxed beforehand in r²SCAN+rVV10 in VASP. The learned potential PET-MAD ranked its faces and endings, and with D3 chose the arrangement, and but for magnetic metals and some other magnets set the film's thinning and inner displacements and each slab's far face, which DFT holds as they are. r²SCAN+rVV10 in our DFT code (PAW, 480 eV, dipole correction) relaxed up to 6 Å on each side of the interface, and the same atoms of each slab alone, for up to three pairs of endings. The values are those of the pair with the highest work of separation less the cost of its two cuts, which is the potential's less what the bare slabs gain in DFT. Band edges are those of the unstrained bulk crystals in HSE06, plus any spin–orbit shift from r²SCAN in VASP, lined up by the atoms' potentials in each slab's middle, and followed to the interface along any field there.", "check_against_measurements": {"summary": "The valence offsets were compared with published measurements on 103 pairs, whatever face was measured, and the conduction offsets on 40, many of them derived from measured gaps. They were 0.91 and 0.93 eV off (root mean square). Half of the valence offsets were within 0.38 eV, but 19 missed by over 1 eV, and the worst by 3.9 eV. Sorted afterwards, those with a face that is said to be made neutral by a partly filled plane, or with a warning of a field, did no better than predicting no change, and those with a gap of over 6 eV were about 1.2 eV off. The work and the dipole are unchecked. About a fifth of the library was added after this comparison: most of its magnets, ordered alloys and semimetals, every crystal of over 24 atoms, and those with Pr, Nd or a noble gas.", "properties": {"valence offset": {"bar": "missed, with a mean error in a change of 0.92 eV, against a bar of 0.35 and 1.76 for predicting no change", "least_change_taken_as_resolved": "0.95 eV"}, "conduction offset": {"bar": "missed, with a mean error in a change of 0.70 eV, against a bar of 0.35 and 1.42 for predicting no change", "least_change_taken_as_resolved": "0.95 eV"}}}, "known_limit": "Our DFT code often warns that a k-mesh, which is shifted off Γ, lacks the crystal's symmetry. For 107 bulk crystals with that warning, the HSE06 gaps were within 0.1 eV of VASP's. Its effect on the slabs is untested.", "warnings": ["Nothing tests how far the two crystals would react in time, or whether this interface could be grown. Other faces, endings or oxygen contents can give very different values."], "caution": "Some of these results are doubtful; see the notes after them.", "substrate": {"formula": "Sr2NBr", "space_group": "R-3m", "lattice_lengths_A": [3.923, 3.923, 21.849], "face": "(0001)", "cells_in_the_ending": 2, "outer_planes_before_relaxing": "Br, Sr₂ at 2.3 Å", "on_the_relaxed_bare_face": "each element's outermost atom lies at a depth of 0.0 Å for Br, 2.1 Å for Sr and 3.4 Å for N", "hse06_gap_eV": 2.88, "r2scan_rvv10_gap_without_spin_orbit_coupling_eV": 2.2, "spin_orbit_coupling_included": true, "bare_ionisation_energy_eV": 5.75, "bare_electron_affinity_eV": 2.87}, "film": {"formula": "Rb2PtS2", "space_group": "Immm", "lattice_lengths_A": [3.641, 7.262, 9.792], "face": "(011)", "cells_in_the_ending": 1, "outer_planes_before_relaxing": "Rb, S at 0.6 Å, Pt at 1.8 Å", "on_the_relaxed_bare_face": "each element's outermost atom lies at a depth of 0.0 Å for Rb, 0.5 Å for S and 1.7 Å for Pt", "note": "The lattice lengths are the unstrained crystal's, and the bare levels the strained film's.", "hse06_gap_eV": 2.41, "r2scan_rvv10_gap_without_spin_orbit_coupling_eV": 1.5, "spin_orbit_coupling_included": true, "bare_ionisation_energy_eV": 3.16, "bare_electron_affinity_eV": 0.75}, "fit": "5 cells of Rb₂PtS₂(011) on 8 of Sr₂NBr(0001), with [31-1] along [11-20], in 106.6 Å² and 196 atoms; the film is strained by +0.3% and −4.2% in the plane and +2.1% along its normal", "values": {"valence_offset_eV": 1.58, "conduction_offset_eV": 1.11, "work_of_separation_J_per_m2": 0.2, "shortest_distance_across_A": 3.37, "interface_dipole_eV": -1.01, "alignment": "staggered (type II), with the lower conduction edge in Sr₂NBr and the higher valence edge in Rb₂PtS₂"}, "standard_errors": {}, "definitions": {"valence_offset_eV": "The film's valence edge less the substrate's.", "conduction_offset_eV": "The film's conduction edge less the substrate's.", "work_of_separation_J_per_m2": "The energy to part the interface into two relaxed slabs, with the film still strained.", "shortest_distance_across_A": "The shortest distance between an atom of the substrate and one of the film.", "interface_dipole_eV": "How far joining raises the film's levels against the substrate's, from where a common vacuum level puts them."}, "search": ["the learned potential PET-MAD, with D3's dispersion, relaxed 32 placings, and has a work of separation of 0.26 J/m² for this one", "Sr₂NBr(0001) is made neutral by a partly filled outer plane, and ends, before relaxing and in 2 cells of its face, in Br, Sr₂ at 2.3 Å", "Rb₂PtS₂ ends, before relaxing and in one cell of its face, in Rb, S at 0.6 Å, Pt at 1.8 Å"], "other_endings": [], "bonding": "shortest distance across 3.37 Å (Rb–Br, the film's atom first); contacts within 1.17 times their covalent radii and 0.7 Å of both atoms' shortest: Rb–Br 4.7 per nm² at 3.37–3.62 Å", "structure": {"cell_A": [[3.923, -6.795, 0.0], [13.731, 3.397, 0.0], [0.0, 0.0, 60.48]], "symbols": "Br Sr Sr N N Sr Sr Br Br Sr Sr N N Sr Sr Br Br Sr Sr N N Sr Sr Br Br Sr Sr N N Sr Sr Br Br Sr Sr N N Sr Sr Br Br Sr Sr N N Sr Sr Br Br Sr Sr N N Sr Sr Br Br Sr Sr N N Sr Sr Br Br Sr Sr N N Sr Sr Br Br Sr Sr N N Sr Sr Br Br Sr Sr N N Sr Sr Br Br Sr Sr N N Sr Sr Br Rb S Pt S Rb Rb S Pt S Rb Rb S Pt S Rb Rb S Pt S Rb Rb S Pt S Rb Rb S Pt S Rb Rb S Pt S Rb Rb S Pt S Rb Rb S Pt S Rb Rb S Pt S Rb Rb S Pt S Rb Rb S Pt S Rb Rb S Pt S Rb Rb S Pt S Rb Rb S Pt S Rb Rb S Pt S Rb Rb S Pt S Rb Rb S Pt S Rb Rb S Pt S Rb Rb S Pt S Rb", "substrate_atoms": 96, "positions_from_the_learned_potential_A": [[7.8, -2.29, 7.28], [5.93, -3.37, 9.46], [15.63, -0.03, 9.38], [5.87, -1.14, 10.79], [3.94, -4.52, 10.75], [3.91, -2.28, 12.07], [7.86, -2.26, 12.09], [1.96, -3.4, 14.39], [5.88, -3.4, 14.39], [5.88, -1.13, 16.7], [3.92, -4.53, 16.7], [7.85, -2.26, 18.04], [3.92, -2.26, 18.04], [5.88, -3.4, 19.37], [1.96, -3.4, 19.37], [3.92, -4.53, 21.68], [5.88, -1.13, 21.68], [7.83, -2.28, 23.94], [3.94, -2.26, 23.96], [9.82, -3.4, 25.27], [5.87, -3.41, 25.3], [7.9, -4.5, 26.64], [3.89, -4.56, 26.55], [7.83, -2.3, 28.81], [5.84, 1.11, 7.28], [3.97, 0.02, 9.46], [13.67, 3.36, 9.38], [7.83, -4.54, 10.79], [1.98, -1.12, 10.75], [5.87, -5.67, 12.07], [5.9, 1.14, 12.09], [0.0, -0.0, 14.39], [3.92, -0.0, 14.39], [7.85, -4.53, 16.7], [1.96, -1.13, 16.7], [5.88, 1.13, 18.04], [5.88, -5.66, 18.04], [3.92, -0.0, 19.37], [0.0, -0.0, 19.37], [1.96, -1.13, 21.68], [7.85, -4.53, 21.68], [5.87, 1.12, 23.95], [5.9, -5.66, 23.96], [7.85, 0.0, 25.28], [3.9, -0.02, 25.33], [5.94, -1.12, 26.66], [1.91, -1.17, 26.59], [6.02, 1.19, 28.8], [13.68, 1.11, 7.28], [11.82, 0.02, 9.46], [7.79, -0.03, 9.38], [11.75, 2.26, 10.79], [9.82, -1.12, 10.75], [9.79, 1.12, 12.07], [13.75, 1.14, 12.09], [7.85, -0.0, 14.39], [11.77, -0.0, 14.39], [11.77, 2.26, 16.7], [9.81, -1.13, 16.7], [13.73, 1.13, 18.04], [9.81, 1.13, 18.04], [11.77, -0.0, 19.37], [7.85, -0.0, 19.37], [9.81, -1.13, 21.68], [11.77, 2.26, 21.68], [13.71, 1.12, 23.95], [9.83, 1.13, 23.97], [1.97, -3.39, 25.28], [11.74, -0.02, 25.33], [13.78, -1.11, 26.66], [9.75, -1.18, 26.59], [13.73, 1.12, 28.85], [15.64, -2.29, 7.28], [13.78, -3.37, 9.46], [9.75, -3.43, 9.38], [13.71, -1.14, 10.79], [11.78, -4.52, 10.75], [11.75, -2.28, 12.07], [15.71, -2.26, 12.09], [9.81, -3.4, 14.39], [13.73, -3.4, 14.39], [13.73, -1.13, 16.7], [11.77, -4.53, 16.7], [15.69, -2.26, 18.04], [11.77, -2.26, 18.04], [13.73, -3.4, 19.37], [9.81, -3.4, 19.37], [11.77, -4.53, 21.68], [13.73, -1.13, 21.68], [15.67, -2.28, 23.94], [11.78, -2.25, 23.96], [0.01, -0.01, 25.28], [13.72, -3.41, 25.32], [11.82, 2.3, 26.66], [11.74, -4.55, 26.55], [15.81, -2.2, 28.79], [2.79, -0.03, 53.2], [5.49, -3.89, 52.66], [7.42, -3.37, 51.4], [2.3, -1.45, 50.17], [5.05, -5.29, 49.54], [7.53, -2.73, 47.32], [6.77, -5.88, 46.73], [5.18, -4.67, 45.48], [7.13, -4.14, 44.23], [2.45, -0.5, 43.63], [5.37, -4.06, 41.37], [0.68, -0.42, 40.78], [2.63, 0.11, 39.53], [4.97, -5.48, 38.27], [7.34, -3.2, 37.68], [6.69, -6.06, 35.45], [5.5, -3.12, 34.84], [14.1, 2.2, 33.64], [2.31, -0.67, 32.39], [4.99, -4.55, 31.71], [16.91, -2.75, 53.2], [1.95, -3.21, 52.66], [3.89, -2.69, 51.4], [12.5, 2.63, 50.17], [15.25, -1.21, 49.54], [4.0, -2.05, 47.32], [3.24, -5.2, 46.73], [15.38, -0.59, 45.48], [3.6, -3.46, 44.23], [16.57, -3.22, 43.63], [15.57, 0.01, 41.37], [14.81, -3.14, 40.78], [16.75, -2.61, 39.53], [15.17, -1.4, 38.27], [3.81, -2.52, 37.68], [3.15, -5.38, 35.44], [1.96, -2.44, 34.87], [14.5, -3.93, 33.61], [16.44, -3.39, 32.4], [15.21, -0.44, 31.7], [13.38, -2.07, 53.2], [12.15, 0.87, 52.66], [14.09, 1.38, 51.4], [12.9, -3.49, 50.17], [11.72, -0.53, 49.54], [14.2, 2.03, 47.32], [13.44, -1.13, 46.73], [11.85, 0.09, 45.48], [13.8, 0.62, 44.23], [13.04, -2.54, 43.63], [12.03, 0.69, 41.37], [11.27, -2.46, 40.78], [13.22, -1.93, 39.53], [11.63, -0.72, 38.27], [14.01, 1.56, 37.68], [13.35, -1.32, 35.42], [12.16, 1.64, 34.85], [10.97, -3.24, 33.62], [12.89, -2.75, 32.34], [11.71, 0.24, 31.7], [9.85, -1.39, 53.2], [8.62, 1.55, 52.66], [10.56, 2.06, 51.4], [9.36, -2.81, 50.17], [8.19, 0.15, 49.54], [14.59, -4.09, 47.32], [9.91, -0.45, 46.73], [8.32, 0.77, 45.48], [10.27, 1.3, 44.23], [9.51, -1.86, 43.63], [8.5, 1.37, 41.37], [7.74, -1.78, 40.78], [9.69, -1.25, 39.53], [8.1, -0.04, 38.27], [10.48, 2.24, 37.68], [9.82, -0.62, 35.44], [12.55, -4.49, 34.83], [7.44, -2.55, 33.63], [9.39, -2.0, 32.41], [8.13, 0.86, 31.65], [6.32, -0.71, 53.2], [9.02, -4.57, 52.66], [10.95, -4.05, 51.4], [5.83, -2.13, 50.17], [4.66, 0.83, 49.54], [11.06, -3.41, 47.32], [6.38, 0.23, 46.73], [8.71, -5.35, 45.48], [10.66, -4.82, 44.23], [5.98, -1.18, 43.63], [8.9, -4.74, 41.37], [4.21, -1.1, 40.78], [6.16, -0.57, 39.53], [4.57, 0.64, 38.27], [10.87, -3.88, 37.68], [6.29, 0.05, 35.43], [9.03, -3.77, 34.87], [3.9, -1.89, 33.63], [5.83, -1.37, 32.38], [8.52, -5.18, 31.81]], "relaxed_positions_A": [[7.8, -2.29, 7.28], [5.93, -3.37, 9.46], [15.63, -0.03, 9.38], [5.87, -1.14, 10.79], [3.94, -4.52, 10.75], [3.91, -2.28, 12.07], [7.86, -2.26, 12.09], [1.96, -3.4, 14.39], [5.88, -3.4, 14.39], [5.88, -1.13, 16.7], [3.92, -4.53, 16.7], [7.85, -2.26, 18.04], [3.92, -2.26, 18.04], [5.88, -3.4, 19.37], [1.96, -3.4, 19.37], [3.92, -4.53, 21.68], [5.88, -1.13, 21.68], [7.84, -2.27, 23.97], [3.94, -2.25, 24.0], [9.83, -3.4, 25.29], [5.89, -3.41, 25.3], [7.9, -4.51, 26.67], [3.91, -4.54, 26.58], [7.83, -2.32, 28.8], [5.84, 1.11, 7.28], [3.97, 0.02, 9.46], [13.67, 3.36, 9.38], [7.83, -4.54, 10.79], [1.98, -1.12, 10.75], [5.87, -5.67, 12.07], [5.9, 1.14, 12.09], [0.0, 0.0, 14.39], [3.92, 0.0, 14.39], [7.85, -4.53, 16.7], [1.96, -1.13, 16.7], [5.88, 1.13, 18.04], [5.88, -5.66, 18.04], [3.92, 0.0, 19.37], [0.0, 0.0, 19.37], [1.96, -1.13, 21.68], [7.85, -4.53, 21.68], [5.88, 1.12, 23.98], [5.91, -5.67, 24.0], [7.86, 0.0, 25.3], [3.91, -0.02, 25.34], [5.94, -1.12, 26.69], [1.91, -1.17, 26.65], [6.01, 1.17, 28.79], [13.68, 1.11, 7.28], [11.82, 0.02, 9.46], [7.79, -0.03, 9.38], [11.75, 2.26, 10.79], [9.82, -1.12, 10.75], [9.79, 1.12, 12.07], [13.75, 1.14, 12.09], [7.85, 0.0, 14.39], [11.77, 0.0, 14.39], [11.77, 2.26, 16.7], [9.81, -1.13, 16.7], [13.73, 1.13, 18.04], [9.81, 1.13, 18.04], [11.77, 0.0, 19.37], [7.85, 0.0, 19.37], [9.81, -1.13, 21.68], [11.77, 2.26, 21.68], [13.72, 1.12, 23.99], [9.83, 1.13, 24.0], [1.97, -3.39, 25.3], [11.76, -0.01, 25.33], [13.79, -1.12, 26.69], [9.76, -1.17, 26.63], [13.67, 1.09, 28.85], [15.64, -2.29, 7.28], [13.78, -3.37, 9.46], [9.75, -3.43, 9.38], [13.71, -1.14, 10.79], [11.78, -4.52, 10.75], [11.75, -2.28, 12.07], [15.71, -2.26, 12.09], [9.81, -3.4, 14.39], [13.73, -3.4, 14.39], [13.73, -1.13, 16.7], [11.77, -4.53, 16.7], [15.69, -2.26, 18.04], [11.77, -2.26, 18.04], [13.73, -3.4, 19.37], [9.81, -3.4, 19.37], [11.77, -4.53, 21.68], [13.73, -1.13, 21.68], [15.68, -2.28, 23.98], [11.79, -2.25, 24.0], [0.02, -0.01, 25.3], [13.73, -3.4, 25.33], [11.82, 2.3, 26.69], [11.75, -4.54, 26.6], [15.85, -2.18, 28.78], [2.76, -0.03, 53.18], [5.46, -3.89, 52.64], [7.39, -3.37, 51.38], [2.28, -1.45, 50.15], [5.02, -5.29, 49.53], [7.5, -2.73, 47.31], [6.74, -5.88, 46.71], [5.16, -4.67, 45.46], [7.1, -4.14, 44.21], [2.42, -0.5, 43.62], [5.34, -4.06, 41.35], [0.66, -0.43, 40.76], [2.6, 0.11, 39.51], [4.94, -5.48, 38.26], [7.32, -3.2, 37.66], [6.66, -6.07, 35.43], [5.48, -3.11, 34.81], [14.09, 2.21, 33.59], [2.3, -0.66, 32.32], [4.99, -4.53, 31.76], [16.88, -2.75, 53.18], [1.93, -3.21, 52.64], [3.86, -2.69, 51.38], [12.48, 2.63, 50.15], [15.22, -1.21, 49.53], [3.97, -2.05, 47.31], [3.21, -5.2, 46.71], [15.36, -0.59, 45.46], [3.57, -3.46, 44.21], [16.54, -3.22, 43.62], [15.54, 0.01, 41.35], [14.78, -3.14, 40.76], [16.73, -2.61, 39.51], [15.14, -1.4, 38.26], [3.79, -2.52, 37.66], [3.13, -5.38, 35.43], [1.95, -2.43, 34.82], [14.48, -3.93, 33.57], [16.43, -3.38, 32.35], [15.19, -0.44, 31.74], [13.35, -2.07, 53.18], [12.13, 0.87, 52.64], [14.06, 1.38, 51.38], [12.87, -3.49, 50.15], [11.69, -0.53, 49.53], [14.17, 2.03, 47.31], [13.41, -1.13, 46.71], [11.83, 0.08, 45.46], [13.77, 0.61, 44.21], [13.01, -2.54, 43.62], [12.01, 0.69, 41.35], [11.25, -2.46, 40.76], [13.19, -1.93, 39.51], [11.61, -0.72, 38.26], [13.99, 1.56, 37.66], [13.33, -1.32, 35.41], [12.15, 1.66, 34.83], [10.96, -3.24, 33.58], [12.88, -2.74, 32.29], [11.72, 0.26, 31.78], [9.82, -1.39, 53.18], [8.6, 1.55, 52.64], [10.53, 2.06, 51.38], [9.34, -2.81, 50.15], [8.16, 0.15, 49.53], [14.56, -4.09, 47.31], [9.88, -0.45, 46.71], [8.3, 0.76, 45.46], [10.24, 1.29, 44.21], [9.48, -1.86, 43.62], [8.48, 1.37, 41.35], [7.72, -1.78, 40.76], [9.66, -1.25, 39.51], [8.08, -0.04, 38.26], [10.46, 2.24, 37.66], [9.8, -0.62, 35.43], [12.54, -4.49, 34.8], [7.42, -2.54, 33.58], [9.38, -1.99, 32.36], [8.1, 0.87, 31.72], [6.29, -0.71, 53.18], [8.99, -4.57, 52.64], [10.92, -4.05, 51.38], [5.81, -2.13, 50.15], [4.63, 0.83, 49.53], [11.03, -3.41, 47.31], [6.35, 0.23, 46.71], [8.69, -5.35, 45.46], [10.63, -4.82, 44.21], [5.95, -1.18, 43.62], [8.87, -4.74, 41.35], [4.19, -1.11, 40.76], [6.13, -0.57, 39.51], [4.55, 0.64, 38.26], [10.85, -3.88, 37.66], [6.26, 0.05, 35.42], [9.02, -3.76, 34.84], [3.89, -1.88, 33.57], [5.81, -1.36, 32.31], [8.53, -5.16, 31.82]], "largest_force_eV_per_A": 0.015}, "notes_on_the_results": {"warnings": ["Sr₂NBr's bare levels, and so the dipole, are those of its partly filled plane, and may be far from a real surface's. So may the line-up, where the crystals hardly bond.", "The joined cell has next to no gap in r²SCAN, so the offsets depend on how the states there are filled."]}, "run_times": ["structure search with the learned potential PET-MAD and D3 (196 atoms): 165 s on 16 vCPUs (Intel Xeon).", "r²SCAN+rVV10 potentials and edges of a bulk crystal in our DFT code, 2 runs (4 to 5 atoms): 6 to 21 s each on 16 vCPUs (Intel Xeon).", "HSE06 band edges of a bulk crystal in our DFT code, 2 runs (4 to 5 atoms): 7 to 13 s each on 16 vCPUs (AMD EPYC).", "r²SCAN+rVV10 relaxation of a slab in our DFT code, 3 runs (96 to 196 atoms): 77 to 607 s each on 16 vCPUs (Intel Xeon).", "r²SCAN+rVV10 single point of a slab in our DFT code, 3 runs (96 to 196 atoms): 67 to 453 s each on 16 vCPUs (Intel Xeon)."]}